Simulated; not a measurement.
{"formula": "AgPd2(PO4)2", "space_group": "Fddd", "property": "phonon spectrum", "method": {"name": "harmonic phonons by finite displacements in r²SCAN", "program": "The DFT code for the forces and phonopy 4.13 for the interpolation, with our own scripts for the force constants and sums", "known_error": "In our tests on crystals that r²SCAN makes magnetic metals, the highest optical frequency at Γ, without any longitudinal shift, was typically 4% from the measured one and at worst 19% (12 crystals), but it gave a stable ferromagnet (hcp Co) a large imaginary mode in two programs."}, "notes": ["The force constants are from frozen waves at 5 distinct wavevectors, on a superlattice that is at least 13 Å across.", "The electrons are smeared by 0.15 eV, which weakens any anomaly that comes from the Fermi surface.", "The sums over the modes are given whether or not the crystal survives to each temperature, and leave out anharmonicity, thermal expansion, the electrons' part and the spins' part.", "The k-points can move a metal's low modes far: in our tests a denser mesh raised one by half in one metal, and made a large imaginary one real in another.", "The spectrum is that of this magnetic state, and weak moments that the real metal lacks could hide an instability.", "An instability that the Fermi surface causes between the calculated wavevectors could be missed, as could a weak one to a uniform strain.", "The Debye temperature is that of a Debye spectrum with the same mean frequency, and can lie far from the usual one, which rests on the sound waves.", "The dispersion's lines are in the reciprocal axes of the conventional cell, and run from Γ up to the wave that doubles the primitive cell. A point with * is interpolated, which is least sure for the lowest branches, and can make a real mode imaginary.", "Wavevectors q are in the reciprocal axes of the conventional cell. After ≡ comes the shortest equivalent one.", "The remaining notes are on the crystal's structure and ground state.", "Without a U, r²SCAN can turn an insulating oxide or halide with moments into a metal.", "r²SCAN can give a metal moments that are too large, or that the real one lacks, and can choose the wrong order."], "caution": "Some of these results are doubtful; see the notes after them.", "structure": {"origin_choice": 2, "cell": {"a": 6.929, "b": 11.041, "c": 16.104}, "sites": [["Ag", "8a", 0.125, 0.125, 0.125], ["Pd", "16d", 0.5, 0.5, 0.5], ["P", "16g", 0.125, 0.125, 0.3321], ["O", "32h", 0.0558, 0.3714, 0.2229], ["O", "32h", 0.1238, 0.0089, 0.3869]], "relaxed_in": "r²SCAN", "starting_structure": "a guess, made by putting other elements into another crystal's structure, and relaxing or resizing it with learned potentials"}, "values": {"has_imaginary_modes": false, "highest_frequency_cm-1": 1052, "optical_frequencies_at_gamma_cm-1": [72, 78, 87, 88, 91, 96, 97, 105, 109, 130, 131, 139, 142, 150, 183, 191, 197, 202, 206, 209, 214, 216, 232, 239, 244, 254, 256, 259, 264, 272, 274, 275, 310, 314, 327, 380, 402, 404, 413, 418, 426, 441, 462, 462, 472, 491, 494, 508, 520, 522, 540, 566, 580, 582, 594, 622, 627, 627, 650, 918, 918, 923, 930, 935, 937, 956, 957, 978, 980, 1000, 1000, 1009, 1031, 1044, 1047], "frequencies_at_zone_boundary_cm-1": {"q = (0, 0, 1)": [47, 47, 59, 59, 84, 84, 95, 95, 105, 105, 116, 116, 124, 124, 137, 137, 162, 162, 179, 179, 196, 196, 226, 226, 228, 228, 231, 231, 264, 264, 265, 265, 279, 279, 283, 283, 309, 309, 395, 395, 416, 416, 427, 427, 438, 438, 484, 484, 485, 485, 506, 506, 531, 531, 574, 574, 589, 589, 618, 618, 646, 646, 926, 926, 928, 928, 931, 931, 957, 957, 979, 979, 1004, 1004, 1013, 1013, 1046, 1046], "q = (1, 0, 0) ≡ (0, 1, 1)": [60, 60, 73, 73, 81, 81, 104, 104, 106, 106, 119, 119, 127, 127, 135, 135, 180, 180, 185, 185, 188, 188, 202, 202, 208, 208, 234, 234, 255, 255, 255, 255, 284, 284, 287, 287, 309, 309, 396, 396, 413, 413, 418, 418, 427, 427, 489, 489, 497, 497, 510, 510, 531, 531, 577, 577, 579, 579, 628, 628, 640, 640, 921, 921, 924, 924, 939, 939, 943, 943, 984, 984, 991, 991, 1024, 1024, 1041, 1041], "q = (0, 1, 0)": [64, 64, 81, 81, 83, 83, 96, 96, 114, 114, 114, 114, 127, 127, 143, 143, 146, 146, 186, 186, 193, 193, 202, 202, 210, 210, 230, 230, 248, 248, 271, 271, 276, 276, 293, 293, 310, 310, 392, 392, 415, 415, 432, 432, 435, 435, 489, 489, 491, 491, 495, 495, 530, 530, 584, 584, 593, 593, 626, 626, 632, 632, 923, 923, 925, 925, 936, 936, 942, 942, 985, 985, 987, 987, 1033, 1033, 1036, 1036], "q = (1/2, 1/2, 1/2)": [67, 68, 78, 82, 84, 88, 95, 97, 109, 116, 121, 123, 129, 137, 140, 149, 153, 154, 160, 164, 185, 194, 196, 210, 220, 226, 233, 238, 243, 247, 258, 276, 285, 286, 293, 296, 309, 311, 393, 403, 410, 414, 416, 419, 436, 449, 470, 488, 489, 506, 511, 513, 519, 526, 566, 581, 595, 601, 611, 620, 629, 650, 918, 919, 924, 931, 932, 945, 949, 951, 980, 987, 989, 998, 1007, 1035, 1036, 1049]}, "dispersion_cm-1": {"(ζ, 0, 0)": {"ζ = 0": [0, 0, 0, 72, 78, 87, 88, 91, 96, 97, 105, 109, 130, 131, 139, 142, 150, 183, 191, 197, 202, 206, 209, 214, 216, 232, 239, 244, 254, 256, 259, 264, 272, 274, 275, 310, 314, 327, 380, 402, 404, 413, 418, 426, 441, 462, 462, 472, 491, 494, 508, 520, 522, 540, 566, 580, 582, 594, 622, 627, 627, 650, 918, 918, 923, 930, 935, 937, 956, 957, 978, 980, 1000, 1000, 1009, 1031, 1044, 1047], "ζ = 1/2*": [62, 67, 80, 82, 83, 87, 97, 103, 106, 108, 119, 119, 133, 135, 140, 142, 152, 161, 162, 182, 190, 191, 204, 205, 212, 220, 235, 244, 249, 254, 257, 273, 274, 277, 295, 303, 305, 307, 399, 404, 407, 408, 419, 428, 437, 438, 482, 484, 490, 494, 515, 517, 519, 521, 575, 584, 585, 597, 617, 627, 634, 640, 917, 919, 921, 924, 940, 946, 947, 954, 982, 983, 990, 994, 1014, 1025, 1042, 1048], "ζ = 1": [60, 60, 73, 73, 81, 81, 104, 104, 106, 106, 119, 119, 127, 127, 135, 135, 180, 180, 185, 185, 188, 188, 202, 202, 208, 208, 234, 234, 255, 255, 255, 255, 284, 284, 287, 287, 309, 309, 396, 396, 413, 413, 418, 418, 427, 427, 489, 489, 497, 497, 510, 510, 531, 531, 577, 577, 579, 579, 628, 628, 640, 640, 921, 921, 924, 924, 939, 939, 943, 943, 984, 984, 991, 991, 1024, 1024, 1041, 1041]}, "(0, ζ, 0)": {"ζ = 0": [0, 0, 0, 72, 78, 87, 88, 91, 96, 97, 105, 109, 130, 131, 139, 142, 150, 183, 191, 197, 202, 206, 209, 214, 216, 232, 239, 244, 254, 256, 259, 264, 272, 274, 275, 310, 314, 327, 380, 402, 404, 413, 418, 426, 441, 462, 462, 472, 491, 494, 508, 520, 522, 540, 566, 580, 582, 594, 622, 627, 627, 650, 918, 918, 923, 930, 935, 937, 956, 957, 978, 980, 1000, 1000, 1009, 1031, 1044, 1047], "ζ = 1/2*": [46, 48, 57, 84, 85, 85, 87, 95, 97, 98, 111, 112, 129, 138, 138, 144, 144, 176, 182, 188, 193, 205, 207, 210, 210, 223, 237, 244, 246, 252, 262, 268, 269, 275, 288, 302, 308, 323, 385, 397, 408, 417, 418, 429, 442, 452, 469, 479, 487, 499, 504, 507, 525, 537, 581, 582, 582, 591, 626, 627, 629, 643, 921, 921, 923, 928, 935, 936, 948, 953, 980, 981, 992, 995, 1019, 1033, 1041, 1043], "ζ = 1": [64, 64, 81, 81, 83, 83, 96, 96, 114, 114, 114, 114, 127, 127, 143, 143, 146, 146, 186, 186, 193, 193, 202, 202, 210, 210, 230, 230, 248, 248, 271, 271, 276, 276, 293, 293, 310, 310, 392, 392, 415, 415, 432, 432, 435, 435, 489, 489, 491, 491, 495, 495, 530, 530, 584, 584, 593, 593, 626, 626, 632, 632, 923, 923, 925, 925, 936, 936, 942, 942, 985, 985, 987, 987, 1033, 1033, 1036, 1036]}, "(0, 0, ζ)": {"ζ = 0": [0, 0, 0, 72, 78, 87, 88, 91, 96, 97, 105, 109, 130, 131, 139, 142, 150, 183, 191, 197, 202, 206, 209, 214, 216, 232, 239, 244, 254, 256, 259, 264, 272, 274, 275, 310, 314, 327, 380, 402, 404, 413, 418, 426, 441, 462, 462, 472, 491, 494, 508, 520, 522, 540, 566, 580, 582, 594, 622, 627, 627, 650, 918, 918, 923, 930, 935, 937, 956, 957, 978, 980, 1000, 1000, 1009, 1031, 1044, 1047], "ζ = 1/2*": [29, 31, 61, 66, 68, 86, 92, 95, 96, 102, 106, 107, 128, 132, 137, 140, 163, 166, 188, 190, 199, 205, 206, 218, 221, 231, 240, 245, 250, 263, 265, 266, 271, 271, 283, 301, 305, 322, 384, 406, 409, 413, 421, 423, 439, 455, 469, 476, 492, 495, 501, 516, 525, 537, 569, 578, 584, 593, 620, 621, 638, 649, 922, 923, 925, 928, 934, 935, 957, 957, 978, 980, 1001, 1003, 1007, 1026, 1045, 1047], "ζ = 1": [47, 47, 59, 59, 84, 84, 95, 95, 105, 105, 116, 116, 124, 124, 137, 137, 162, 162, 179, 179, 196, 196, 226, 226, 228, 228, 231, 231, 264, 264, 265, 265, 279, 279, 283, 283, 309, 309, 395, 395, 416, 416, 427, 427, 438, 438, 484, 484, 485, 485, 506, 506, 531, 531, 574, 574, 589, 589, 618, 618, 646, 646, 926, 926, 928, 928, 931, 931, 957, 957, 979, 979, 1004, 1004, 1013, 1013, 1046, 1046]}}, "density_of_states": {"bin_width_cm-1": 100, "percent_of_modes": [10, 18, 18, 5, 13, 10, 5, 0, 0, 15, 6]}, "mean_frequency_cm-1": 443, "mean_frequency_by_element_cm-1": {"Ag": 115, "Pd": 192, "P": 603, "O": 507}, "debye_temperature_of_the_mean_frequency_K": 850, "widest_gap_cm-1": 265, "branch_groups": [{"branches": 38, "range_cm-1": [0, 327], "kinetic_energy_percent": {"O": 47, "Pd": 28, "Ag": 16}}, {"branches": 16, "range_cm-1": [380, 540], "kinetic_energy_percent": {"O": 77, "P": 16}}, {"branches": 8, "range_cm-1": [565, 652], "kinetic_energy_percent": {"O": 77, "P": 20}}, {"branches": 8, "range_cm-1": [917, 957], "kinetic_energy_percent": {"O": 75, "P": 25}}, {"branches": 8, "range_cm-1": [978, 1052], "kinetic_energy_percent": {"O": 68, "P": 32}}], "zero_point_energy_meV_per_atom": 82.4, "vibrational_free_energy_meV_per_atom": {"50 K": 82, "100 K": 80, "200 K": 71, "298 K": 55, "600 K": -26, "1000 K": -187}, "vibrational_entropy_J_per_K_mol_atoms": {"50 K": 1.5, "100 K": 5.2, "200 K": 12.4, "298 K": 18.6, "600 K": 32.4, "1000 K": 44.2}, "isochoric_heat_capacity_J_per_K_mol_atoms": {"50 K": 3.2, "100 K": 7.6, "200 K": 13.5, "298 K": 17.1, "600 K": 22.0, "1000 K": 23.8}, "isochoric_specific_heat_at_298_K_J_per_g_K": 0.436, "mean_on_site_force_constant_N_per_m": {"Ag": 104, "Pd": 340, "P": 857, "O": 325}, "rms_displacement_along_one_axis_at_298_K_Å": {"Ag": 0.09, "Pd": 0.074, "P": 0.069, "O": 0.095}, "rms_displacement_along_one_axis_at_0_K_Å": {"Ag": 0.04, "Pd": 0.035, "P": 0.039, "O": 0.058}, "rms_displacement_by_axis_at_298_K_Å": {"Ag": {"a": 0.079, "b": 0.088, "c": 0.101}, "Pd": {"a": 0.071, "b": 0.083, "c": 0.066}, "P": {"a": 0.072, "b": 0.073, "c": 0.063}, "O": {"a": 0.1, "b": 0.091, "c": 0.092}}}, "ground_state": {"method": "r²SCAN", "program": "dft", "energy_above_hull_meV_per_atom": 0, "magnetic_order": "ferromagnetic"}, "notes_on_the_results": {"notes": ["The zone's boundary is listed only where a wave doubles the cell. The softest mode there has 37% of its kinetic energy on Ag, 26% on Pd, 25% on O and 12% on P. Ag moves furthest.", "It's calculated as a metal, without LO–TO splitting, so if the real crystal has a gap, the top of each band of modes may be too low.", "The forces are those of its calculated ferromagnetic order at 0 K.", "The remaining notes are on the crystal's structure and ground state.", "The ground state's Fermi level lies about 0.3 eV below a gap of about 0.8 eV, with 2 holes between them for every 26 atoms."]}, "run_times": {"this_property": ["r²SCAN single point, 100 runs (spin-polarised): from 28 s (26 atoms, 192 k-points) to 4.0 min (52 atoms, 96 k-points) on 16 vCPUs (AMD EPYC), summing to 4.2 h.", "phonopy, phonon spectrum and thermal properties from given force constants (26 atoms): 3 s on 4 vCPUs (AMD EPYC).", "phonopy, phonon density of states from given force constants (26 atoms): 2 s on 4 vCPUs (AMD EPYC).", "phonopy, phonon dispersion from given force constants (26 atoms): 2 s on 4 vCPUs (AMD EPYC).", "Together these used 67 vCPU-hours."]}}